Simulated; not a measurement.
{"reaction": "Rh(CH2CHCH2)3 + H2O2 → Rh(CH2CHCH2)2(OOH) + CH3CHCH2", "what": "Protolysis in the gas: the OOH of H2O2 takes the place of CH2CHCH2 on Rh, and that leaves with its H.", "abbreviations": {"CH2CHCH2": "allyl"}, "about": "One reaction of two uncharged molecules in the gas. The first is a precursor for atomic layer or chemical vapour deposition, a fragment of one or the product of its earlier exchanges, and the other a co-reactant, etchant, by-product or radical that it may meet. Such reactions run where doses overlap, and are only analogues of those on a surface. The reaction was listed by rule, so the same pair may react faster in another way, and its molecules may never have been made. Each is taken as a monomer, though some, such as BH3 and many of Al's, dimerise. Formulas show which atoms are joined, and no multiple bonds.", "method": {"program": "PySCF 2.15.1, in Gaussian basis sets with density fitting. Elements beyond Kr have scalar-relativistic core potentials, and lighter ones no relativity.", "search": "The learned potential OrbMol-v2 searched each molecule's shapes, conformers and spins. It sought the path from random guesses with the bonds half made, and by drawing the free molecules together, and followed each saddle down on both sides. Isomers of one complex are taken to interconvert freely.", "structures": "The lowest few forms of each molecule and the lowest path's saddles were relaxed in ωB97X-D3(BJ), in def2-TZVP with def2-SVP on C and H. So were that path's intermediates, and the reactants' complex and the deepest one where the potential binds them by over 34 kJ/mol, in one whole spin. That functional also gave the harmonic vibrations (by finite differences), the dipoles, the Mayer bond orders and the Hirshfeld charges, whose free atoms are spherical, spin-restricted Hartree–Fock ones.", "energies": "Single points on those structures in def2-TZVPD, with no counterpoise correction. ωB97M-V is the main method, and each molecule has the spin that is lowest in it. Open shells are unrestricted, and so is a singlet saddle, pair's complex or molecule with a partly filled d shell, where ωB97X-D3(BJ) finds that lower. Those states were tested for stability only in that functional, from which the others start. The d⁰ molecules of Cr, Ru and Os were tested too, unless a doubt says otherwise, but are taken as open shells only where all four functionals prefer that by 8 kJ/mol or more, since exact exchange favours it. Other singlet molecules are restricted and untested. r²SCAN has no exact exchange, and usually puts barriers too low. Spin–orbit coupling is left out, but for the levels of free O, OH and halogen atoms, which are from separate first-order PBE0 runs in our DFT code.", "thermal_terms": "Ideal gases at 1 bar, of rigid rotors with unscaled harmonic vibrations, each in one conformer. The entropy of modes under about 100 cm⁻¹ is damped by Grimme's formula. All the methods share these terms.", "rates": "Transition-state theory from the free reactants over each saddle, with Eckart's tunnelling. That is in series with their meeting, as hard spheres 5 Å across, and with the products' parting, by detailed balance with such a meeting (or for a single product, with its falling apart at kT/h). They're forward rates, in the limit of high pressure, with any complex in a steady state. An error of 10 kJ/mol changes one eightfold at 300 °C. The shared entropies' error can be tenfold too, and isn't in the spread."}, "known_errors": ["Against measurements on small molecules, ωB97M-V missed three of our five marks. Its reaction enthalpies are off by 7 kJ/mol on average (8%) in 27 cases with no transition metal, which passed, and by 20 (24%) in 14 with one, which missed. Its 16 rates of abstraction are off threefold on average, which passed. Its 12 other rates are off twentyfold, and their changes between like cases by 106%, which missed. The worst are its only two of transition metals: Ti(NMe2)4 with NH3 is ten million times too slow, for no known reason, and Fe(CO)4 with H2, which changes spin, 20,000 times too fast. Its 20 activation energies are off by 7 kJ/mol (42%), which missed. In that order CCSD(T), which lacks that Ti case, is off by 6%, 16%, elevenfold, eightfold and 21%. Four more cases have no calculated rate. Nearly all the rates are of silanes and germanes, and none is of Mo, W, Ru, Rh or Ir, nor of an exchange between centres, a silylation, an addition to an oxo or a transfer of O.", "In 47 random cases with a rate, most of them small, a separate search from other random starts gave one over ten times higher in 1 (2%), by 300,000 times, and over ten times lower in 2.", "DFT refines only the potential's lowest saddle for a stage, unless that fails. "], "molecules": {"Rh(CH2CHCH2)3": {"spin": "singlet", "reacting_bonds": ["Rh–C 2.13 Å, order 0.49; summed over that group's 3 donor atoms, 1.77"], "charges_e": ["Rh +0.39"], "dipole_D": 0.42, "symmetry_number": 1}, "H2O2": {"spin": "singlet", "reacting_bonds": ["H–O 0.97 Å, order 0.98"], "dipole_D": 1.85, "symmetry_number": 2}, "Rh(CH2CHCH2)2(OOH)": {"spin": "singlet", "reacting_bonds": ["Rh–O 2.04 Å, order 0.53; summed over that group's 2 donor atoms, 0.84"], "charges_e": ["Rh +0.42"], "dipole_D": 3.41, "symmetry_number": 1}, "CH3CHCH2": {"spin": "singlet", "reacting_bonds": ["H–C 1.10 Å, order 0.96"], "dipole_D": 0.39, "symmetry_number": 1}}, "reaction_enthalpy_at_298_K_kJ_mol": {"ωB97M-V": 32.2, "PW6B95-D3(BJ)": 28.1, "PBE0-D3(BJ)": 37.7, "r²SCAN-D4": 16.1, "range": "21.6 kJ/mol, 76% of their mean size", "signs": "agree"}, "of_which_zero_point_kJ_mol": -2.1, "reaction_entropy_at_298_K_J_mol_K": 21.9, "ωB97M-V_reaction_free_energy_at_1_bar_kJ_mol": {"100 °C": 24.1, "200 °C": 22.2, "300 °C": 20.3, "400 °C": 18.5}, "paths": [{"whole_spin": "singlet", "tries": 208, "path": "The lowest found. A lower one may exist.", "stages": [{"saddle_between": "the reactants' complex and the products' complex, by descents on the potential, whose saddle is like this one", "imaginary_mode_cm-1": "1266i", "enthalpy_over_the_free_reactants_at_298_K_kJ_mol": {"ωB97M-V": 41.1, "PW6B95-D3(BJ)": 41.5, "PBE0-D3(BJ)": 33.3, "r²SCAN-D4": 12.5, "range": "29.0 kJ/mol, 90% of their mean size", "signs": "agree"}, "of_which_zero_point_kJ_mol": -6.3, "entropy_at_298_K_J_mol_K": -174.5, "parting": ["Rh–C 2.27 Å, order 0.54; summed over that group's 3 donor atoms, 0.73", "H–O 1.24 Å, order 0.40"], "forming": ["Rh–O 2.14 Å, order 0.37; summed over that group's 2 donor atoms, 0.41", "H–C 1.37 Å, order 0.55"], "charge_on_the_first_reactants_atoms_e": 0.1, "structure_Å": "Rh 0.00 0.00 0.00; C 0.16 1.20 1.92; H 1.13 0.93 2.34; H 0.09 2.24 1.59; C -0.98 0.67 2.54; H -1.94 1.17 2.30; C -1.08 -0.54 3.25; H -2.01 -0.73 3.80; H -0.17 -0.93 3.71; C 0.45 -1.48 -1.50; H -0.12 -2.34 -1.17; H 0.38 -1.24 -2.57; C 1.64 -1.12 -0.81; H 2.39 -0.50 -1.33; C 1.71 -1.22 0.59; H 2.55 -0.76 1.11; H 1.22 -2.06 1.10; C 0.66 1.72 -1.02; H 1.52 1.64 -1.69; H 0.73 2.57 -0.33; C -0.62 1.33 -1.53; H -0.69 0.85 -2.51; C -1.70 1.25 -0.64; H -1.80 1.98 0.16; H -2.61 0.74 -0.95; O -2.43 -1.65 0.48; H -2.64 -2.59 0.54; O -1.06 -1.63 0.90; H -1.15 -1.24 2.07"}], "lowest_complexes_found": [{"what": "the products' complex", "enthalpy_over_the_free_reactants_at_298_K_kJ_mol": {"ωB97M-V": -15.6, "PW6B95-D3(BJ)": -14.8, "PBE0-D3(BJ)": -4.4, "r²SCAN-D4": -23.9, "range": "19.5 kJ/mol, 133% of their mean size", "signs": "agree"}, "entropy_at_298_K_J_mol_K": -152.4, "parting": ["Rh–C 2.44 Å, order 0.34; summed over that group's 3 donor atoms, 0.64", "H–O 2.25 Å, order 0.00"], "forming": ["Rh–O 2.08 Å, order 0.53; summed over that group's 2 donor atoms, 0.59", "H–C 1.10 Å, order 0.94"], "charge_on_the_first_reactants_atoms_e": 0.3}]}], "rates": {"°C": [100, 200, 300, 400], "log10_rate_constant_cm3_per_molecule_and_s": {"ωB97M-V": [-20.9, -19.7, -18.8, -18.2], "PW6B95-D3(BJ)": [-20.9, -19.7, -18.8, -18.2], "PBE0-D3(BJ)": [-20.2, -19.1, -18.3, -17.7], "r²SCAN-D4": [-17.3, -16.8, -16.4, -16.1], "range": [3.6, 2.9, 2.4, 2.1]}, "ωB97M-V_log10_chance_per_collision": [-11.5, -10.3, -9.5, -8.9], "ωB97M-V_limited_at_300_°C_by": "a saddle", "ωB97M-V_tunnelling_factor_at_the_highest_saddle": [2.4, 1.8, 1.5, 1.4]}, "run_times": ["search over shapes, conformers and spins, with the learned potential OrbMol-v2 (25 atoms): 241 s on 16 vCPUs (AMD EPYC).", "ωB97X-D3(BJ) relaxations and vibrations, and single points in four functionals, in PySCF, 2 runs (20 to 25 atoms): 2,402 to 4,086 s each on 8 vCPUs (AMD EPYC, Intel Xeon).", "search over shapes, conformers and spins, with the learned potential OrbMol-v2, 3 runs (4 to 20 atoms): 14 to 157 s each on 4 vCPUs (AMD EPYC).", "ωB97X-D3(BJ) relaxations and vibrations, and single points in four functionals, in PySCF, 2 runs (4 to 9 atoms): 23 to 117 s each on 4 vCPUs (AMD EPYC).", "search for a reaction's path, with the learned potential OrbMol-v2, 2 runs (29 atoms): 1,690 to 1,831 s each on 16 vCPUs (AMD EPYC).", "ωB97X-D3(BJ) saddle search and vibrations, and single points in four functionals, in PySCF (29 atoms): 2,000 s on 16 vCPUs (AMD EPYC).", "ωB97X-D3(BJ) relaxation of a complex, its vibrations, and single points in four functionals, in PySCF (29 atoms): 5,475 s on 16 vCPUs (AMD EPYC)."]}